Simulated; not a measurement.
{"material": "Fm-3m RbH(100) on R-3m LaCuO₂(01-12)", "family": "junctions of semiconductors and insulators", "design": {"substrate": "LaCuO2", "film": "RbH", "fit": 1}, "method": "One abrupt interface between two stoichiometric slabs in vacuum, at 0 K, with the film strained to the substrate. Indices are on the axes of each space group's standard setting. Each crystal was relaxed beforehand in r²SCAN+rVV10 in VASP. The learned potential PET-MAD ranked its faces and endings, and with D3 chose the arrangement, and but for magnetic metals and some other magnets set the film's thinning and inner displacements and each slab's far face, which DFT holds as they are. r²SCAN+rVV10 in our DFT code (PAW, 480 eV, dipole correction) relaxed up to 6 Å on each side of the interface, and the same atoms of each slab alone, for up to three pairs of endings. The values are those of the pair with the highest work of separation less the cost of its two cuts, which is the potential's less what the bare slabs gain in DFT. Band edges are those of the unstrained bulk crystals in HSE06, plus any spin–orbit shift from r²SCAN in VASP, lined up by the atoms' potentials in each slab's middle, and followed to the interface along any field there.", "check_against_measurements": {"summary": "The valence offsets were compared with published measurements on 103 pairs, whatever face was measured, and the conduction offsets on 40, many of them derived from measured gaps. They were 0.91 and 0.93 eV off (root mean square). Half of the valence offsets were within 0.38 eV, but 19 missed by over 1 eV, and the worst by 3.9 eV. Sorted afterwards, those with a face that is said to be made neutral by a partly filled plane, or with a warning of a field, did no better than predicting no change, and those with a gap of over 6 eV were about 1.2 eV off. The work and the dipole are unchecked. About a fifth of the library was added after this comparison: most of its magnets, ordered alloys and semimetals, every crystal of over 24 atoms, and those with Pr, Nd or a noble gas.", "properties": {"valence offset": {"bar": "missed, with a mean error in a change of 0.92 eV, against a bar of 0.35 and 1.76 for predicting no change", "least_change_taken_as_resolved": "0.95 eV"}, "conduction offset": {"bar": "missed, with a mean error in a change of 0.70 eV, against a bar of 0.35 and 1.42 for predicting no change", "least_change_taken_as_resolved": "0.95 eV"}}}, "known_limit": "Our DFT code often warns that a k-mesh, which is shifted off Γ, lacks the crystal's symmetry. For 107 bulk crystals with that warning, the HSE06 gaps were within 0.1 eV of VASP's. Its effect on the slabs is untested.", "warnings": ["Nothing tests how far the two crystals would react in time, or whether this interface could be grown. Other faces, endings or oxygen contents can give very different values."], "substrate": {"formula": "LaCuO2", "space_group": "R-3m", "lattice_lengths_A": [3.832, 3.832, 16.906], "face": "(01-12)", "cells_in_the_ending": 1, "outer_planes_before_relaxing": "O, LaCu at 0.7 Å, O at 1.3 Å", "on_the_relaxed_bare_face": "each element's outermost atom lies at a depth of 0.0 Å for O, 0.5 Å for La and 0.6 Å for Cu", "hse06_gap_eV": 3.82, "r2scan_rvv10_gap_without_spin_orbit_coupling_eV": 2.72, "spin_orbit_coupling_included": true, "bare_ionisation_energy_eV": 5.32, "bare_electron_affinity_eV": 1.51}, "film": {"formula": "RbH", "space_group": "Fm-3m", "lattice_lengths_A": [5.961, 5.961, 5.961], "face": "(100)", "cells_in_the_ending": 1, "outer_planes_before_relaxing": "RbH, RbH at 3.0 Å", "on_the_relaxed_bare_face": "each element's outermost atom lies at a depth of 0.0 Å for Rb and 0.1 Å for H", "note": "The lattice lengths are the unstrained crystal's, and the bare levels the strained film's.", "hse06_gap_eV": 3.9, "r2scan_rvv10_gap_without_spin_orbit_coupling_eV": 3.24, "spin_orbit_coupling_included": true, "bare_ionisation_energy_eV": 3.92, "bare_electron_affinity_eV": 0.02}, "fit": "4 cells of RbH(100) on 3 of LaCuO₂(01-12), with [001] along [01-1-1], in 69.6 Å² and 128 atoms; the film is strained by +1.6% and −3.6% in the plane and +0.4% along its normal", "values": {"valence_offset_eV": 0.13, "conduction_offset_eV": 0.21, "work_of_separation_J_per_m2": 0.39, "shortest_distance_across_A": 2.74, "interface_dipole_eV": -1.27, "alignment": "between types I and II, as the two valence edges are nearly level"}, "standard_errors": {}, "definitions": {"valence_offset_eV": "The film's valence edge less the substrate's.", "conduction_offset_eV": "The film's conduction edge less the substrate's.", "work_of_separation_J_per_m2": "The energy to part the interface into two relaxed slabs, with the film still strained.", "shortest_distance_across_A": "The shortest distance between an atom of the substrate and one of the film.", "interface_dipole_eV": "How far joining raises the film's levels against the substrate's, from where a common vacuum level puts them."}, "search": ["the learned potential PET-MAD, with D3's dispersion, relaxed 32 placings, and has a work of separation of 0.47 J/m² for this one", "LaCuO₂ ends, before relaxing and in one cell of its face, in O, LaCu at 0.7 Å, O at 1.3 Å", "RbH ends, before relaxing and in one cell of its face, in RbH, RbH at 3.0 Å"], "other_endings": [], "bonding": "shortest distance across 2.74 Å (H–La, the film's atom first); contacts within 1.17 times their covalent radii and 0.7 Å of both atoms' shortest: H–La 4.3 per nm² at 2.74–2.78 Å, Rb–O 4.3 per nm² at 2.80–3.05 Å, Rb–Cu 5.7 per nm² at 3.24–3.85 Å, Rb–La 1.4 per nm² at 3.32 Å", "structure": {"cell_A": [[0.0, 6.054, 0.0], [-11.496, 0.0, 0.0], [0.0, 0.0, 50.4]], "symbols": "O La Cu O O La Cu O O La Cu O O La Cu O O La Cu O O La Cu O O La Cu O O La Cu O O La Cu O O La Cu O O La Cu O O La Cu O O La Cu O O La Cu O O La Cu O O La Cu O O La Cu O O La Cu O Rb H Rb H Rb H Rb H Rb H Rb H Rb H Rb H Rb H Rb H Rb H Rb H Rb H Rb H Rb H Rb H Rb H Rb H Rb H Rb H Rb H Rb H Rb H Rb H Rb H Rb H Rb H Rb H", "substrate_atoms": 72, "positions_from_the_learned_potential_A": [[-7.66, 4.65, 6.91], [-5.74, 5.85, 7.4], [-7.66, 2.96, 7.49], [-3.83, 1.24, 7.99], [-5.74, 5.86, 9.74], [-7.66, 1.18, 10.39], [-5.74, 4.19, 10.41], [-5.75, 2.51, 11.06], [-7.66, 1.06, 12.82], [-5.75, 2.42, 13.48], [-7.66, 5.44, 13.48], [-3.83, 3.77, 14.14], [-5.75, 2.28, 15.91], [-7.66, 3.63, 16.57], [-5.75, 0.6, 16.57], [-5.75, 4.98, 17.23], [-7.65, 3.57, 19.0], [-5.76, 4.9, 19.69], [-7.67, 1.9, 19.65], [-3.83, 0.23, 20.3], [-5.75, 4.91, 22.14], [-7.72, 0.3, 22.69], [-5.76, 3.2, 22.68], [-5.76, 1.51, 23.26], [-3.83, 4.65, 6.91], [-1.91, 5.85, 7.4], [-3.83, 2.96, 7.49], [-11.49, 1.24, 7.99], [-1.91, 5.86, 9.74], [-3.83, 1.18, 10.39], [-1.91, 4.19, 10.41], [-1.92, 2.51, 11.06], [-3.83, 1.06, 12.82], [-1.92, 2.42, 13.48], [-3.83, 5.44, 13.48], [-0.0, 3.77, 14.14], [-1.92, 2.28, 15.91], [-3.83, 3.63, 16.57], [-1.92, 0.6, 16.57], [-1.92, 4.98, 17.23], [-3.85, 3.57, 19.0], [-1.94, 4.9, 19.62], [-3.83, 1.9, 19.65], [-0.01, 0.14, 20.33], [-2.06, 4.73, 22.05], [-3.8, 0.31, 22.68], [-1.82, 2.99, 22.41], [-1.72, 1.35, 23.11], [-11.49, 4.65, 6.91], [-9.58, 5.85, 7.4], [-11.49, 2.96, 7.49], [-7.66, 1.24, 7.99], [-9.57, 5.86, 9.74], [-11.5, 1.18, 10.39], [-9.58, 4.19, 10.41], [-9.58, 2.51, 11.06], [-11.5, 1.06, 12.82], [-9.58, 2.42, 13.48], [0.0, 5.44, 13.48], [-7.66, 3.77, 14.14], [-9.58, 2.28, 15.91], [0.0, 3.63, 16.57], [-9.58, 0.6, 16.57], [-9.58, 4.98, 17.23], [-11.49, 3.52, 19.01], [-9.57, 4.9, 19.62], [-11.49, 1.85, 19.71], [-7.67, 0.23, 20.31], [-9.45, 4.73, 22.05], [-0.01, 5.86, 22.68], [-9.69, 2.98, 22.39], [-9.8, 1.35, 23.11], [-2.96, 3.73, 43.49], [-2.96, 0.7, 43.41], [-2.95, 0.71, 40.5], [-2.96, 3.73, 40.51], [-2.96, 3.73, 37.51], [-2.96, 0.71, 37.51], [-2.96, 0.71, 34.52], [-2.96, 3.73, 34.52], [-2.96, 3.73, 31.53], [-2.96, 0.71, 31.53], [-2.97, 0.62, 28.5], [-2.9, 3.6, 28.41], [-3.16, 3.62, 25.36], [-3.23, 0.37, 25.35], [-8.71, 3.73, 43.49], [-8.71, 0.7, 43.41], [-8.7, 0.71, 40.5], [-8.7, 3.73, 40.51], [-8.71, 3.73, 37.51], [-8.71, 0.71, 37.51], [-8.71, 0.71, 34.52], [-8.71, 3.73, 34.52], [-8.71, 3.73, 31.53], [-8.71, 0.71, 31.53], [-8.68, 0.6, 28.45], [-8.77, 3.59, 28.42], [-8.5, 3.58, 25.36], [-8.3, 0.31, 25.31], [-5.83, 0.7, 43.49], [-5.84, 3.72, 43.41], [-5.82, 3.74, 40.5], [-5.83, 0.7, 40.51], [-5.83, 0.71, 37.51], [-5.83, 3.73, 37.51], [-5.83, 3.73, 34.52], [-5.83, 0.71, 34.52], [-5.83, 0.71, 31.53], [-5.83, 3.73, 31.53], [-5.84, 3.77, 28.71], [-5.83, 0.75, 28.79], [-5.79, 0.95, 26.0], [-5.82, 3.94, 26.03], [-0.09, 0.7, 43.49], [-0.09, 3.72, 43.41], [-0.07, 3.74, 40.5], [-0.08, 0.7, 40.51], [-0.08, 0.71, 37.51], [-0.08, 3.73, 37.51], [-0.08, 3.73, 34.52], [-0.08, 0.71, 34.52], [-0.08, 0.71, 31.53], [-0.08, 3.73, 31.53], [-0.08, 3.93, 28.51], [-0.09, 0.89, 28.47], [-0.16, 1.5, 25.54], [-0.04, 4.57, 25.13]], "relaxed_positions_A": [[-7.66, 4.65, 6.91], [-5.74, 5.85, 7.4], [-7.66, 2.96, 7.49], [-3.83, 1.24, 7.99], [-5.74, 5.86, 9.74], [-7.66, 1.18, 10.39], [-5.74, 4.19, 10.41], [-5.75, 2.51, 11.06], [-7.66, 1.06, 12.82], [-5.75, 2.42, 13.48], [-7.66, 5.44, 13.48], [-3.83, 3.77, 14.14], [-5.75, 2.28, 15.91], [-7.66, 3.63, 16.57], [-5.75, 0.6, 16.57], [-5.75, 4.98, 17.23], [-7.65, 3.55, 19.0], [-5.75, 4.89, 19.7], [-7.67, 1.9, 19.66], [-3.84, 0.23, 20.31], [-5.75, 4.89, 22.15], [-7.72, 0.28, 22.7], [-5.76, 3.19, 22.7], [-5.76, 1.5, 23.28], [-3.83, 4.65, 6.91], [-1.91, 5.85, 7.4], [-3.83, 2.96, 7.49], [-11.49, 1.24, 7.99], [-1.91, 5.86, 9.74], [-3.83, 1.18, 10.39], [-1.91, 4.19, 10.41], [-1.92, 2.51, 11.06], [-3.83, 1.06, 12.82], [-1.92, 2.42, 13.48], [-3.83, 5.44, 13.48], [0.0, 3.77, 14.14], [-1.92, 2.28, 15.91], [-3.83, 3.63, 16.57], [-1.92, 0.6, 16.57], [-1.92, 4.98, 17.23], [-3.85, 3.56, 19.0], [-1.93, 4.89, 19.64], [-3.83, 1.9, 19.66], [-0.01, 0.14, 20.34], [-2.06, 4.71, 22.06], [-3.8, 0.29, 22.69], [-1.82, 2.98, 22.43], [-1.72, 1.34, 23.12], [-11.49, 4.65, 6.91], [-9.58, 5.85, 7.4], [-11.49, 2.96, 7.49], [-7.66, 1.24, 7.99], [-9.57, 5.86, 9.74], [-11.5, 1.18, 10.39], [-9.58, 4.19, 10.41], [-9.58, 2.51, 11.06], [-11.5, 1.06, 12.82], [-9.58, 2.42, 13.48], [0.0, 5.44, 13.48], [-7.66, 3.77, 14.14], [-9.58, 2.28, 15.91], [0.0, 3.63, 16.57], [-9.58, 0.6, 16.57], [-9.58, 4.98, 17.23], [-11.5, 3.5, 19.02], [-9.57, 4.89, 19.64], [-11.5, 1.85, 19.74], [-7.67, 0.23, 20.31], [-9.45, 4.71, 22.06], [-0.01, 5.86, 22.7], [-9.7, 2.97, 22.42], [-9.8, 1.34, 23.12], [-2.95, 3.72, 43.51], [-2.96, 0.69, 43.44], [-2.94, 0.71, 40.52], [-2.95, 3.72, 40.54], [-2.95, 3.72, 37.54], [-2.95, 0.7, 37.54], [-2.95, 0.7, 34.54], [-2.95, 3.72, 34.54], [-2.95, 3.72, 31.55], [-2.95, 0.7, 31.55], [-2.96, 0.6, 28.48], [-2.9, 3.6, 28.45], [-3.13, 3.56, 25.37], [-3.21, 0.36, 25.39], [-8.7, 3.72, 43.51], [-8.71, 0.69, 43.44], [-8.69, 0.71, 40.52], [-8.7, 3.72, 40.54], [-8.7, 3.72, 37.54], [-8.7, 0.7, 37.54], [-8.7, 0.7, 34.54], [-8.7, 3.72, 34.54], [-8.7, 3.72, 31.55], [-8.7, 0.7, 31.55], [-8.69, 0.59, 28.45], [-8.76, 3.6, 28.45], [-8.5, 3.53, 25.37], [-8.34, 0.32, 25.36], [-5.83, 0.7, 43.51], [-5.83, 3.72, 43.44], [-5.82, 3.73, 40.52], [-5.83, 0.7, 40.54], [-5.83, 0.7, 37.54], [-5.83, 3.72, 37.54], [-5.83, 3.72, 34.54], [-5.83, 0.7, 34.54], [-5.83, 0.7, 31.55], [-5.83, 3.72, 31.55], [-5.83, 3.76, 28.71], [-5.83, 0.73, 28.8], [-5.79, 0.91, 26.01], [-5.81, 3.92, 25.99], [-0.08, 0.7, 43.51], [-0.09, 3.72, 43.44], [-0.07, 3.73, 40.52], [-0.08, 0.7, 40.54], [-0.08, 0.7, 37.54], [-0.08, 3.72, 37.54], [-0.08, 3.72, 34.54], [-0.08, 0.7, 34.54], [-0.08, 0.7, 31.55], [-0.08, 3.72, 31.55], [-0.07, 3.92, 28.51], [-0.08, 0.88, 28.5], [-0.11, 1.47, 25.57], [-0.05, 4.54, 25.15]], "largest_force_eV_per_A": 0.027}, "run_times": ["structure search with the learned potential PET-MAD and D3 (128 atoms): 121 s on 16 vCPUs (AMD EPYC).", "r²SCAN+rVV10 potentials and edges of a bulk crystal in our DFT code, 2 runs (2 to 4 atoms): 5 to 9 s each on 16 vCPUs (AMD EPYC, Intel Xeon).", "HSE06 band edges of a bulk crystal in our DFT code, 2 runs (2 to 4 atoms): 5 to 7 s each on 16 vCPUs (AMD EPYC).", "r²SCAN+rVV10 relaxation of a slab in our DFT code, 3 runs (56 to 128 atoms): 40 to 438 s each on 16 vCPUs (Intel Xeon).", "r²SCAN+rVV10 single point of a slab in our DFT code, 3 runs (56 to 128 atoms): 27 to 125 s each on 16 vCPUs (Intel Xeon)."]}